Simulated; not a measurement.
{"material": "amorphous SiO₂ on Si₀.₂₅Ge₀.₇₅(001), slab 1 of 3", "what": "A dielectric film's permittivity, and the inverse capacitance of its ideal interface, calculated in r²SCAN+rVV10", "check_against_measurements": "Neither the interface capacitance nor the permittivity was checked against measurements on such a channel. On six capacitors the same method's interface capacitance failed its check, doing worse than guessing. So it is only this model interface's, and shouldn't be taken for a real device's.", "starting_cell": "A slab has 20 Å of the channel, at r²SCAN's lattice from VASP, under 16 Å of the insulator, in a cell of 63 Å² with vacuum on both sides. Hydrogen closes the channel's back, and one of its deep planes is held. An ordered cell stands in for Si₀.₂₅Ge₀.₇₅. The film is one small network of tetrahedra, which stands in for the glass but repeats with the cell. Its own bonds all join a cation to an anion, hydrogen closes its top, and the interface is abrupt, with no interlayer. By our own rule, the channel's 8 cut bonds go to the film's anions. 16 networks were annealed by switching bonds under a model of springs. The learned potential PET-MAD relaxed 12 of low energy, of which 12 kept their bonds. r²SCAN in our DFT code (PAW, 500 eV) relaxed the lowest 3 of those to 0.04 eV/Å. The runs that made it aren't among those below.", "relaxation": "r²SCAN+rVV10 in our DFT code relaxed that cell again, to 0.01 eV/Å, on r²SCAN's lattice, at which it leaves the channel in slight tension (about 0.6% in Ge), with no spin and with only its lowest 3 Å held. No atom moved more than 0.48 Å. It wasn't searched for unstable modes.", "warnings": ["The channel is only about 2 to 3 nm thick, so it is a quantum well and not a wafer's inversion layer. The inverse capacitance includes the carriers' depth in it, and so depends on its thickness, on their sign and density, and on whether the interface holds them. In many such cells they spread through the whole well.", "The k-mesh is too coarse to resolve the subbands away from Γ, or any other valleys, and there is no spin–orbit coupling. Neither effect was tested.", "So small a cell of a glass gives only rough values."], "definitions": "The permittivity is along the film's normal. For a film of thickness t, 1/C per area is t/(ε ε₀) plus this one interface's inverse capacitance, and a capacitor's other interface adds its own. t counts from an arbitrary plane between the two sides, at the height 27.20 Å in the structure below, and each Å by which that plane is moved into the film adds 11.29/ε m²/F. A negative value only means that the film acts thinner than t. The added oxide thickness is the same quantity in Å of SiO₂. The channel's quantum capacitance is left out, and is a further term in series, which can be far larger.", "with_relaxed_ions": {"method": "r²SCAN+rVV10, on 4×4 k-points with 0.026 eV of Fermi–Dirac smearing. A charged sheet over the film draws in 3×10¹² holes per cm², and the values come from a straight line through the potential's change in the film. The ions relax in its field, at 0 K, with the film free along its normal and in shear but clamped in its plane. Constant forces cancel those that the first relaxation left.", "program": "Our DFT code (PAW, 500 eV)", "known_error": "The inverse capacitance depends on the model by several m²/F. Two of CaF₂ on Si(111), with 20 and 30 Å of Si, differ by 3.2. Four of SiO₂ on Si(001), with different bonding, were nearly 5 apart in a trial, which missed our bar of 2.9. The permittivity's error is unknown here. In thicker, unstrained crystalline films on metals it was a median of 4% from measurements, but four of five above 30 were 18 to 110% too high.", "warnings": ["Some of these results are doubtful; see the notes after them."], "why_null": "The film is too thin or uneven for one permittivity, which varies by 15% in its middle. The inverse capacitance's own estimated error is 4.0 m²/F.", "errors_from_the_lines_bend_and_any_leak_alone": {"permittivity": 0.5, "inverse_capacitance_m2_per_F": 4.0}, "static_permittivity": null, "inverse_interface_capacitance_m2_per_F": null, "added_oxide_thickness_A": null, "notes_on_the_results": {"warnings": ["The gate stack's results may be inaccurate because the permittivity varies by 14.6% near the middle of the film. Use a thicker film of one material."]}}, "with_frozen_ions": {"method": "r²SCAN+rVV10, on 4×4 k-points with 0.026 eV of Fermi–Dirac smearing. A charged sheet over the film draws in 3×10¹² holes per cm², and the values come from a straight line through the potential's change in the film. The ions are frozen.", "program": "Our DFT code (PAW, 500 eV)", "known_error": "The inverse capacitance depends on the model by several m²/F. Two of CaF₂ on Si(111), with 20 and 30 Å of Si, differ by 3.2. Four of SiO₂ on Si(001), with different bonding, were nearly 5 apart in a trial, which missed our bar of 2.9. The permittivity's error is unknown here. In thicker, unstrained crystalline films on metals it was 5% too high on average.", "warnings": ["Some of these results are doubtful; see the notes after them."], "why_null": "The film is too thin or uneven for one permittivity, which varies by 8% in its middle. The inverse capacitance's own estimated error is 3.8 m²/F.", "errors_from_the_lines_bend_and_any_leak_alone": {"permittivity": 0.2, "inverse_capacitance_m2_per_F": 4.0}, "electronic_permittivity": null, "inverse_interface_capacitance_m2_per_F": null, "added_oxide_thickness_A": null, "notes_on_the_results": {"warnings": ["The gate stack's results may be inaccurate because the permittivity varies by 8.1% near the middle of the film. Use a thicker film of one material."]}}, "structure": {"about": "As relaxed above.", "cell_in_the_plane_A": [[7.94, 0.0], [0.0, 7.94]], "symbols": "Ge Ge Ge Ge Si Ge Ge Si Si Ge Ge Si Ge Ge Ge Ge Ge Ge Ge Ge Si Ge Ge Si Si Ge Ge Si Ge Ge Ge Ge Ge Ge Ge Ge Si Ge Ge Si Si Ge Ge Si Ge Ge Ge Ge Ge Ge Ge Ge Si Ge Ge Si Si Ge Ge Si H H H H H H H H Si Si Si Si Si Si Si Si Si Si Si Si Si Si Si Si Si Si Si Si O O O O O O O O O O O O O O O O O O O O O O O O O O O O O O O O O O O O O O O O O O H H H H", "positions_A": "0.35 4.05 26.86; 0.37 7.86 26.89; 3.66 0.10 26.83; 3.63 3.87 26.87; 0.13 5.96 25.46; 7.87 1.98 25.65; 3.97 5.94 25.62; 3.93 1.99 25.43; 2.06 5.95 24.12; 1.91 1.98 24.15; 5.99 5.96 24.23; 5.94 1.99 24.20; 1.99 3.99 22.75; 1.99 7.92 22.75; 5.96 7.96 22.81; 5.97 3.96 22.81; 7.93 4.01 21.35; 7.93 7.90 21.35; 3.99 0.04 21.36; 3.99 3.94 21.36; 7.95 5.96 19.95; 7.92 1.98 19.97; 3.95 5.95 19.98; 4.02 1.99 19.96; 1.97 5.96 18.61; 2.01 1.99 18.61; 5.97 5.96 18.59; 5.95 1.99 18.59; 1.99 3.99 17.21; 1.99 7.92 17.21; 5.96 0.02 17.20; 5.96 3.95 17.20; 7.95 3.99 15.78; 7.95 7.92 15.78; 3.97 0.02 15.78; 3.97 3.95 15.78; 0.03 5.96 14.39; 7.92 1.99 14.39; 3.95 5.96 14.39; 3.99 1.99 14.39; 1.97 5.96 13.02; 2.01 1.99 13.02; 5.98 5.96 13.03; 5.94 1.99 13.02; 1.99 3.99 11.63; 1.99 7.92 11.63; 5.96 0.02 11.63; 5.96 3.95 11.63; 7.94 3.99 10.21; 7.94 7.92 10.21; 3.97 0.02 10.21; 3.97 3.95 10.21; 0.02 5.96 8.82; 7.92 1.99 8.81; 3.95 5.96 8.81; 3.99 1.99 8.82; 1.96 5.96 7.47; 2.01 1.99 7.47; 5.98 5.96 7.47; 5.93 1.99 7.47; 1.98 4.83 6.56; 1.98 7.08 6.56; 1.99 0.79 6.50; 1.99 3.18 6.50; 5.96 4.76 6.50; 5.96 7.15 6.50; 5.95 0.86 6.56; 5.95 3.11 6.56; 4.59 7.55 29.73; 2.06 7.57 31.47; 7.38 3.59 29.77; 1.21 0.49 41.45; 4.45 0.50 35.98; 4.56 4.36 29.77; 6.31 4.35 41.03; 7.05 4.50 35.92; 4.94 0.83 38.94; 1.83 0.45 34.44; 7.40 0.42 29.81; 3.85 3.55 39.23; 1.61 3.54 34.45; 4.17 3.67 36.07; 5.37 1.95 42.88; 7.32 7.48 35.88; 6.31 7.40 41.24; 1.09 3.16 40.09; 2.01 4.41 31.48; 7.57 1.98 37.82; 7.51 2.00 29.52; 0.50 7.51 34.71; 7.46 7.56 28.39; 1.96 3.64 32.89; 6.14 3.18 42.14; 4.63 0.32 28.27; 0.66 4.10 30.67; 7.76 4.14 40.31; 2.44 4.04 39.88; 3.31 3.89 30.67; 0.65 7.92 30.79; 2.18 0.41 32.87; 7.81 7.79 40.76; 5.82 7.84 35.34; 5.25 7.62 40.03; 5.92 0.47 42.45; 2.02 0.08 27.51; 0.91 2.26 38.74; 4.55 3.61 28.33; 3.97 3.92 37.66; 7.31 5.99 36.52; 3.30 0.11 30.56; 7.79 0.64 36.96; 6.27 1.73 38.75; 3.86 1.93 39.45; 2.83 4.17 35.31; 7.30 3.32 36.98; 7.37 4.34 28.33; 0.18 4.27 34.72; 1.99 3.91 27.52; 1.50 1.98 34.86; 4.48 5.95 29.52; 5.97 0.03 30.48; 5.96 3.95 30.48; 6.26 5.84 41.68; 5.09 4.26 39.97; 5.48 4.45 35.49; 4.46 0.14 37.57; 4.44 2.10 35.80; 3.11 7.85 35.28; 2.15 5.99 31.74; 1.21 2.12 41.32; 5.61 2.08 44.33; 2.37 7.85 40.74; 1.23 0.18 42.89; 3.94 2.02 42.53"}, "run_times": ["r²SCAN+rVV10 relaxation of the stack in our DFT code (134 atoms): 876 s on 16 vCPUs (AMD EPYC).", "r²SCAN+rVV10 gating of the stack with frozen ions in our DFT code (134 atoms): 464 s on 32 vCPUs (AMD EPYC).", "r²SCAN+rVV10 gating of the stack with relaxed ions in our DFT code (134 atoms): 5,762 s on 60 vCPUs (Intel Xeon)."]}